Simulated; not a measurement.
{"material": "Fd-3m MgCu₂(100) on P2₁/c ZnAs₂(100)", "family": "metals on semiconductors and insulators", "design": {"substrate": "ZnAs2", "film": "MgCu2", "fit": 1}, "method": "One abrupt interface between two stoichiometric slabs in vacuum, at 0 K, with the film strained to the substrate. Indices are on the axes of each space group's standard setting. Each crystal was relaxed beforehand in r²SCAN+rVV10 in VASP. The learned potential PET-MAD ranked its faces and endings, and with D3 chose the arrangement, and but for magnetic metals and some other magnets set the film's thinning and inner displacements and each slab's far face, which DFT holds as they are. r²SCAN+rVV10 in our DFT code (PAW, 480 eV, dipole correction) relaxed up to 6 Å on each side of the interface, and the same atoms of each slab alone, for up to three pairs of endings. The values are those of the pair with the highest work of separation less the cost of its two cuts, which is the potential's less what the bare slabs gain in DFT. Band edges are those of the unstrained bulk crystals in HSE06, plus any spin–orbit shift from r²SCAN in VASP, lined up by the atoms' potentials in each slab's middle, and followed to the interface along any field there.", "check_against_measurements": {"summary": "The barriers were compared with published measurements on 249 pairs, whatever face was measured and with a pair's two barriers related by its measured gap, and were 0.45 eV off for electrons and 0.53 for holes (root mean square), with the largest misses on wide gaps. Their differences between two substrates under one metal beat predicting none, though for electrons only narrowly without the gaps of over 5 eV, but those between two metals on one substrate didn't: they were 0.44 eV off against 0.38, though 70% of those measured at 0.2 eV or more had the right sign. The works were compared with those of 62 pairs, mostly from liquid drops on ceramics or glass and then raised by 28% (the median by which the solid metals' calculated surface energies exceed their liquids' measured surface tensions), and were 0.76 J/m² too high on average, most of all on nitrides, SiC and diamond, and their differences were worse than predicting none (1.04 against 0.54 J/m²). The dipole is unchecked. Where two metals' barriers were calculated to differ by 0.65 eV or more, the measured difference was typically a third of that, so a ranking of metals is the calculation's, and may not hold in real contacts. The 25 electron barriers that were calculated at 0.6 eV or less, with 1.5 eV or more for holes, were 0.5 eV too low on average. About a fifth of the library was added after this comparison: most of its magnets, ordered alloys and semimetals, every crystal of over 24 atoms, and those with Pr, Nd or a noble gas. Eleven electron barriers with those metals, seven of them Cr's, were then 0.77 eV off, or 0.43 without Cr on BN, which was 2.2 eV too low. Three more were stopped unfinished.", "properties": {"electron barrier": {"bar": "missed, with an error in a change of substrate of 0.63 eV, against a bar of 0.40 and 1.31 for predicting no change", "least_change_taken_as_resolved": "0.65 eV"}, "hole barrier": {"bar": "missed, with an error in a change of substrate of 0.80 eV, against a bar of 0.40 and 1.71 for predicting no change", "least_change_taken_as_resolved": "0.8 eV"}}, "failed": {"a barrier's change between two metals on one substrate": "an error of 0.44 eV, against a bar of 0.40 and 0.38 for predicting no change", "work of separation": "an error in a change of 1.04 J/m², against a bar of 0.45 and 0.54 for predicting no change"}}, "known_limit": "Against measurements of liquid metals on crystals with a gap, this method's works of separation did worse than predicting no change. They are those of ideal, clean faces, and can be many times the measured ones, above all on diamond, SiC and nitrides.", "warnings": ["Nothing tests how far the two crystals would react in time, or whether this interface could be grown. Other faces, endings or oxygen contents can give very different values."], "caution": "Some of these results are doubtful; see the notes after them.", "substrate": {"formula": "ZnAs2", "space_group": "P2_1/c", "lattice_lengths_A": [9.262, 7.651, 7.978], "face": "(100)", "cells_in_the_ending": 1, "outer_planes_before_relaxing": "Zn₂As₂, As₄ at 1.3 Å, Zn₂As₂ at 2.8 Å", "on_the_relaxed_bare_face": "each element's outermost atom lies at a depth of 0.0 Å for As and 0.5 Å for Zn", "hse06_gap_eV": 0.88, "r2scan_rvv10_gap_without_spin_orbit_coupling_eV": 0.49, "spin_orbit_coupling_included": true, "bare_ionisation_energy_eV": 4.61, "bare_electron_affinity_eV": 3.73}, "film": {"formula": "MgCu2", "space_group": "Fd-3m", "lattice_lengths_A": [6.94, 6.94, 6.94], "face": "(100)", "cells_in_the_ending": 1, "outer_planes_before_relaxing": "Mg, Cu₂ at 0.9 Å, Mg at 1.7 Å, Cu₂ at 2.6 Å", "on_the_relaxed_bare_face": "each element's outermost atom lies at a depth of 0.0 Å for Mg and 0.8 Å for Cu", "note": "The lattice lengths are the unstrained crystal's, and the bare levels the strained film's.", "bare_work_function_eV": 3.69}, "fit": "5 cells of MgCu₂(100) on 2 of ZnAs₂(100), with [031] along [011], in 122.1 Å² and 249 atoms; the film is strained by +2.8% and −1.4% in the plane and −0.5% along its normal", "values": {"electron_barrier_eV": 0.44, "hole_barrier_eV": 0.44, "work_of_separation_J_per_m2": 1.29, "shortest_distance_across_A": 2.33, "interface_dipole_eV": -0.47}, "standard_errors": {"work_of_separation_J_per_m2": 0.01, "electron_barrier_eV": 0.01, "hole_barrier_eV": 0.01, "interface_dipole_eV": 0.29, "shortest_distance_across_A": 0.01}, "definitions": {"electron_barrier_eV": "The substrate's conduction edge less the Fermi level.", "hole_barrier_eV": "The Fermi level less the substrate's valence edge.", "work_of_separation_J_per_m2": "The energy to part the interface into two relaxed slabs, with the film still strained.", "shortest_distance_across_A": "The shortest distance between an atom of the substrate and one of the film.", "interface_dipole_eV": "How far joining raises the film's levels against the substrate's, from where a common vacuum level puts them.", "standard_errors": "Rough allowances for tied endings, a field in a slab, charge in r²SCAN's bands or a semimetal's gap on the k-mesh. They aren't statistical, and leave out the method's own error."}, "search": ["the learned potential PET-MAD, with D3's dispersion, relaxed 32 placings of 2 pairs of endings, and has a work of separation of 1.49 J/m² for this one", "ZnAs₂ ends, before relaxing and in one cell of its face, in Zn₂As₂, As₄ at 1.3 Å, Zn₂As₂ at 2.8 Å", "MgCu₂ ends, before relaxing and in one cell of its face, in Mg, Cu₂ at 0.9 Å, Mg at 1.7 Å, Cu₂ at 2.6 Å"], "other_endings": ["in the same DFT with MgCu₂ ending in Cu₂, Mg at 0.9 Å, Cu₂ at 1.7 Å, Mg at 2.6 Å, which ranks 0.02 J/m² behind: electron barrier 0.45 eV, hole barrier 0.43 eV, dipole +0.11 eV and work of separation 1.27 J/m², with a bare work function of 4.28 eV for MgCu₂ and Cu–Zn nearest across (its joined cell's furthest atom, of Zn, moved 1.07 Å)", "another pair of endings ties with the first, in this ranking or in the potential's alone, so its values could have come first"], "bonding": "shortest distance across 2.33 Å (Cu–As, the film's atom first); contacts within 1.17 times their covalent radii and 0.7 Å of both atoms' shortest: Cu–As 6.6 per nm² at 2.33–2.62 Å, Cu–Zn 6.6 per nm² at 2.40–2.71 Å, Mg–As 9.8 per nm² at 2.57–3.03 Å, Mg–Zn 4.9 per nm² at 2.70–3.08 Å", "structure": {"cell_A": [[7.651, 7.978, 0.0], [-7.651, 7.978, 0.0], [0.0, 0.0, 51.2]], "symbols": "Zn Zn As As As As As As Zn Zn As As As As Zn Zn As As As As As As Zn Zn Zn Zn As As As As As As Zn Zn As As As As Zn Zn As As As As As As Zn Zn Zn Zn As As As As As As Zn Zn As As As As Zn Zn As As As As As As Zn Zn Zn Zn As As As As As As Zn Zn As As As As Zn Zn As As As As As As Zn Zn Zn Zn As As As As As As Zn Zn As As As As Zn Zn As As As As As As Zn Zn Zn Zn As As As As As As Zn Zn As As As As Zn Zn As As As As As As Zn Zn Cu Cu Mg Cu Cu Mg Cu Cu Mg Cu Cu Mg Cu Cu Mg Cu Cu Mg Cu Cu Mg Cu Cu Mg Cu Cu Mg Cu Cu Mg Cu Cu Mg Cu Cu Mg Cu Cu Mg Cu Cu Mg Cu Cu Mg Cu Cu Mg Cu Cu Mg Cu Cu Mg Cu Cu Mg Cu Cu Mg Cu Cu Mg Cu Cu Mg Cu Cu Mg Cu Cu Mg Cu Cu Mg Cu Cu Mg Cu Cu Mg Cu Cu Mg Cu Cu Mg Cu Cu Mg Cu Cu Mg Cu Cu Mg Cu Cu Mg Cu Cu Mg Cu Cu Mg", "substrate_atoms": 144, "positions_from_the_learned_potential_A": [[-2.75, 12.96, 7.44], [-1.07, 8.97, 7.44], [-3.43, 8.95, 6.89], [-0.4, 12.94, 6.9], [-3.8, 10.92, 8.32], [-0.03, 14.91, 8.32], [3.89, 7.01, 8.38], [-0.07, 11.0, 8.37], [1.9, 6.97, 9.78], [1.92, 2.98, 9.78], [-1.96, 10.98, 9.94], [5.79, 6.99, 9.94], [1.95, 4.98, 11.12], [-5.78, 8.96, 11.12], [-1.9, 8.99, 11.29], [-1.93, 12.97, 11.29], [-3.91, 8.99, 12.68], [0.09, 5.0, 12.68], [3.77, 4.97, 12.72], [0.06, 0.98, 12.72], [3.25, 6.99, 14.01], [0.57, 3.0, 14.01], [-4.6, 10.96, 14.04], [0.77, 6.97, 14.04], [4.6, 6.98, 16.04], [-0.77, 10.97, 16.04], [-3.25, 10.95, 16.07], [-0.57, 14.94, 16.07], [3.88, 4.99, 17.36], [-0.06, 8.98, 17.36], [-3.74, 8.95, 17.41], [-0.09, 12.94, 17.41], [-5.74, 8.97, 18.83], [1.92, 4.98, 18.83], [-1.95, 12.96, 18.96], [-1.88, 8.97, 18.96], [1.95, 6.98, 20.17], [1.88, 2.99, 20.17], [-1.91, 10.97, 20.3], [5.73, 6.98, 20.3], [-3.91, 10.99, 21.72], [0.09, 7.0, 21.72], [3.77, 6.97, 21.76], [0.06, 2.98, 21.76], [-4.4, 8.98, 23.05], [0.57, 5.0, 23.05], [3.05, 4.98, 23.08], [0.77, 0.99, 23.08], [-3.05, 8.98, 25.09], [-0.77, 12.97, 25.09], [4.4, 4.97, 25.12], [-0.57, 8.96, 25.12], [3.88, 6.99, 26.41], [-0.06, 10.98, 26.41], [-3.74, 10.95, 26.45], [-0.09, 14.94, 26.45], [1.93, 3.15, 27.84], [1.9, 7.06, 27.85], [5.71, 6.91, 28.0], [-1.89, 10.94, 28.0], [-5.73, 9.17, 29.2], [1.92, 5.11, 29.27], [-1.99, 12.89, 29.38], [-1.94, 8.97, 29.37], [3.71, 4.72, 30.84], [0.01, 1.08, 30.72], [-3.92, 8.49, 30.68], [0.02, 4.94, 30.81], [-3.93, 10.05, 32.61], [0.14, 6.97, 32.19], [4.72, 6.44, 32.24], [-0.72, 2.95, 32.16], [-2.75, 4.98, 7.44], [6.58, 8.97, 7.44], [4.22, 8.95, 6.89], [-0.4, 4.96, 6.9], [3.85, 10.92, 8.32], [-0.03, 6.94, 8.32], [-3.76, 7.01, 8.38], [-0.07, 3.02, 8.37], [-5.75, 6.97, 9.78], [1.92, 10.96, 9.78], [-1.96, 3.0, 9.94], [-1.86, 6.99, 9.94], [1.95, 12.95, 11.12], [1.87, 8.96, 11.12], [5.75, 8.99, 11.29], [-1.93, 4.99, 11.29], [3.74, 8.99, 12.68], [0.09, 12.98, 12.68], [-3.88, 4.97, 12.72], [0.06, 8.96, 12.72], [-4.4, 6.99, 14.01], [0.57, 10.97, 14.01], [3.05, 10.96, 14.04], [0.77, 14.95, 14.04], [-3.05, 6.98, 16.04], [-0.77, 2.99, 16.04], [4.4, 10.95, 16.07], [-0.57, 6.96, 16.07], [-3.77, 4.99, 17.36], [-0.06, 1.01, 17.36], [3.91, 8.95, 17.41], [-0.09, 4.96, 17.41], [1.91, 8.97, 18.83], [1.92, 12.96, 18.83], [-1.95, 4.98, 18.96], [5.77, 8.97, 18.96], [-5.7, 6.98, 20.17], [1.88, 10.97, 20.17], [-1.91, 2.99, 20.3], [-1.92, 6.98, 20.3], [3.74, 10.99, 21.72], [0.09, 14.97, 21.72], [-3.88, 6.97, 21.76], [0.06, 10.95, 21.76], [3.25, 8.98, 23.05], [0.57, 12.97, 23.05], [-4.6, 4.98, 23.08], [0.77, 8.97, 23.08], [4.6, 8.98, 25.09], [-0.77, 4.99, 25.09], [-3.25, 4.97, 25.12], [-0.57, 0.98, 25.12], [-3.77, 6.99, 26.41], [-0.06, 3.0, 26.41], [3.91, 10.95, 26.45], [-0.09, 6.96, 26.45], [1.93, 11.04, 27.88], [-5.76, 7.13, 27.88], [-1.92, 7.0, 27.98], [-1.89, 2.96, 28.0], [1.96, 9.01, 29.27], [1.86, 13.08, 29.24], [-1.83, 5.0, 29.23], [5.76, 8.91, 29.27], [-3.82, 5.1, 30.71], [0.07, 9.02, 30.84], [3.86, 8.69, 30.76], [0.03, 12.55, 30.78], [4.14, 10.89, 31.89], [-0.31, 14.15, 32.68], [2.16, 13.19, 32.67], [1.05, 10.74, 32.32], [6.63, 7.53, 44.31], [4.42, 8.32, 44.3], [4.76, 5.53, 43.64], [2.08, 5.14, 42.71], [2.84, 7.52, 42.71], [5.52, 7.92, 41.86], [3.62, 5.93, 41.02], [-1.75, 13.11, 41.02], [3.23, 8.72, 40.14], [5.14, 6.73, 39.31], [-3.28, 12.32, 39.31], [2.45, 6.34, 38.45], [6.68, 7.54, 37.57], [4.38, 8.32, 37.59], [4.79, 5.6, 36.79], [2.05, 5.14, 35.87], [2.78, 7.56, 35.93], [5.68, 7.9, 34.92], [3.68, 6.01, 34.34], [-1.8, 13.04, 34.2], [3.11, 8.55, 33.37], [-4.08, 5.94, 44.31], [-6.29, 6.72, 44.3], [1.7, 11.91, 43.64], [-0.98, 11.52, 42.71], [-0.22, 13.9, 42.71], [-5.19, 6.33, 41.86], [0.55, 12.31, 41.02], [2.84, 11.51, 41.02], [0.17, 15.11, 40.14], [2.08, 13.11, 39.31], [1.31, 10.72, 39.31], [-0.58, 12.7, 38.46], [-4.05, 5.89, 37.59], [-6.33, 6.73, 37.61], [1.72, 11.89, 36.7], [-1.01, 11.48, 35.91], [-0.21, 13.86, 35.93], [-5.24, 6.4, 35.12], [0.53, 12.21, 34.22], [2.81, 11.25, 33.99], [-6.01, 7.97, 32.36], [-2.55, 10.72, 44.31], [2.89, 3.53, 44.3], [-4.42, 8.72, 43.64], [-7.1, 8.33, 42.71], [1.31, 2.73, 42.71], [-3.66, 11.11, 41.86], [-5.57, 9.12, 41.02], [-3.28, 8.32, 41.02], [1.7, 3.94, 40.14], [-4.04, 9.92, 39.31], [-4.81, 7.53, 39.31], [0.92, 1.55, 38.47], [-2.51, 10.69, 37.63], [2.84, 3.59, 37.65], [-4.4, 8.73, 36.8], [-7.04, 8.34, 35.89], [1.3, 2.78, 36.01], [-3.66, 11.25, 35.23], [-5.44, 9.36, 34.36], [-3.35, 8.26, 34.21], [1.98, 4.24, 32.99], [2.04, 9.13, 44.31], [-0.17, 9.91, 44.3], [0.17, 7.12, 43.64], [-2.51, 6.73, 42.71], [-1.75, 9.12, 42.71], [0.93, 9.52, 41.86], [-0.98, 7.53, 41.02], [1.31, 6.73, 41.02], [-1.36, 10.32, 40.14], [0.55, 8.33, 39.31], [-0.22, 5.93, 39.31], [-2.12, 7.91, 38.47], [2.11, 9.17, 37.61], [-0.21, 9.91, 37.62], [0.14, 7.09, 36.72], [-2.54, 6.7, 35.87], [-1.74, 9.06, 35.91], [0.91, 9.5, 35.12], [-1.01, 7.48, 34.17], [1.33, 6.71, 34.18], [-1.43, 10.22, 33.45], [0.51, 4.34, 44.31], [-1.7, 5.13, 44.3], [-1.36, 2.34, 43.64], [3.61, 9.92, 42.71], [-3.28, 4.33, 42.71], [-0.6, 4.73, 41.86], [-2.51, 2.74, 41.02], [-0.22, 1.94, 41.02], [-2.89, 5.53, 40.14], [-0.98, 3.54, 39.31], [5.9, 9.12, 39.31], [4.0, 11.11, 38.44], [0.53, 4.37, 37.63], [-1.77, 5.11, 37.57], [-1.39, 2.32, 36.71], [3.68, 9.88, 35.81], [-3.3, 4.3, 35.79], [-0.54, 4.66, 35.03], [-2.38, 2.8, 34.04], [-0.14, 1.98, 34.27], [-2.85, 5.7, 33.35]], "relaxed_positions_A": [[-2.75, 12.96, 7.44], [-1.07, 8.97, 7.44], [-3.43, 8.95, 6.89], [-0.4, 12.94, 6.9], [-3.8, 10.92, 8.32], [-0.03, 14.91, 8.32], [3.89, 7.01, 8.38], [-0.07, 11.0, 8.37], [1.9, 6.97, 9.78], [1.92, 2.98, 9.78], [-1.96, 10.98, 9.94], [5.79, 6.99, 9.94], [1.95, 4.98, 11.12], [-5.78, 8.96, 11.12], [-1.9, 8.99, 11.29], [-1.93, 12.97, 11.29], [-3.91, 8.99, 12.68], [0.09, 5.0, 12.68], [3.77, 4.97, 12.72], [0.06, 0.98, 12.72], [3.25, 6.99, 14.01], [0.57, 3.0, 14.01], [-4.6, 10.96, 14.04], [0.77, 6.97, 14.04], [4.6, 6.98, 16.04], [-0.77, 10.97, 16.04], [-3.25, 10.95, 16.07], [-0.57, 14.94, 16.07], [3.88, 4.99, 17.36], [-0.06, 8.98, 17.36], [-3.74, 8.95, 17.41], [-0.09, 12.94, 17.41], [-5.74, 8.97, 18.83], [1.92, 4.98, 18.83], [-1.95, 12.96, 18.96], [-1.88, 8.97, 18.96], [1.95, 6.98, 20.17], [1.88, 2.99, 20.17], [-1.91, 10.97, 20.3], [5.73, 6.98, 20.3], [-3.91, 10.99, 21.72], [0.09, 7.0, 21.72], [3.77, 6.97, 21.76], [0.06, 2.98, 21.76], [-4.4, 8.98, 23.05], [0.57, 5.0, 23.05], [3.05, 4.98, 23.08], [0.77, 0.99, 23.08], [-3.05, 8.98, 25.09], [-0.77, 12.97, 25.09], [4.4, 4.97, 25.12], [-0.57, 8.96, 25.12], [3.88, 6.99, 26.41], [-0.06, 10.98, 26.41], [-3.74, 10.95, 26.45], [-0.09, 14.94, 26.45], [1.93, 3.19, 27.85], [1.9, 7.06, 27.85], [5.72, 6.92, 27.99], [-1.89, 10.95, 27.99], [-5.71, 9.19, 29.21], [1.88, 5.13, 29.3], [-2.0, 12.9, 29.36], [-1.91, 8.98, 29.38], [3.71, 4.75, 30.84], [0.05, 1.1, 30.75], [-3.92, 8.49, 30.68], [-0.01, 4.97, 30.83], [-3.95, 10.04, 32.64], [0.17, 6.99, 32.23], [4.68, 6.53, 32.24], [-0.71, 2.99, 32.19], [-2.75, 4.98, 7.44], [6.58, 8.97, 7.44], [4.22, 8.95, 6.89], [-0.4, 4.96, 6.9], [3.85, 10.92, 8.32], [-0.03, 6.94, 8.32], [-3.76, 7.01, 8.38], [-0.07, 3.02, 8.37], [-5.75, 6.97, 9.78], [1.92, 10.96, 9.78], [-1.96, 3.0, 9.94], [-1.86, 6.99, 9.94], [1.95, 12.95, 11.12], [1.87, 8.96, 11.12], [5.75, 8.99, 11.29], [-1.93, 4.99, 11.29], [3.74, 8.99, 12.68], [0.09, 12.98, 12.68], [-3.88, 4.97, 12.72], [0.06, 8.96, 12.72], [-4.4, 6.99, 14.01], [0.57, 10.97, 14.01], [3.05, 10.96, 14.04], [0.77, 14.95, 14.04], [-3.05, 6.98, 16.04], [-0.77, 2.99, 16.04], [4.4, 10.95, 16.07], [-0.57, 6.96, 16.07], [-3.77, 4.99, 17.36], [-0.06, 1.01, 17.36], [3.91, 8.95, 17.41], [-0.09, 4.96, 17.41], [1.91, 8.97, 18.83], [1.92, 12.96, 18.83], [-1.95, 4.98, 18.96], [5.77, 8.97, 18.96], [-5.7, 6.98, 20.17], [1.88, 10.97, 20.17], [-1.91, 2.99, 20.3], [-1.92, 6.98, 20.3], [3.74, 10.99, 21.72], [0.09, 14.97, 21.72], [-3.88, 6.97, 21.76], [0.06, 10.95, 21.76], [3.25, 8.98, 23.05], [0.57, 12.97, 23.05], [-4.6, 4.98, 23.08], [0.77, 8.97, 23.08], [4.6, 8.98, 25.09], [-0.77, 4.99, 25.09], [-3.25, 4.97, 25.12], [-0.57, 0.98, 25.12], [-3.77, 6.99, 26.41], [-0.06, 3.0, 26.41], [3.91, 10.95, 26.45], [-0.09, 6.96, 26.45], [1.93, 11.05, 27.9], [-5.76, 7.17, 27.88], [-1.92, 7.02, 27.97], [-1.89, 2.97, 27.99], [2.0, 9.01, 29.26], [1.81, 13.1, 29.22], [-1.87, 5.01, 29.23], [5.81, 8.92, 29.28], [-3.88, 5.1, 30.69], [0.12, 9.0, 30.83], [3.89, 8.67, 30.77], [0.01, 12.52, 30.76], [4.04, 10.88, 31.93], [-0.29, 14.13, 32.64], [2.18, 13.21, 32.71], [1.1, 10.74, 32.31], [6.63, 7.52, 44.37], [4.41, 8.31, 44.37], [4.76, 5.52, 43.71], [2.08, 5.13, 42.77], [2.83, 7.51, 42.78], [5.52, 7.91, 41.92], [3.61, 5.92, 41.09], [-1.75, 13.1, 41.09], [3.22, 8.72, 40.2], [5.13, 6.72, 39.38], [-3.28, 12.31, 39.38], [2.45, 6.33, 38.5], [6.67, 7.53, 37.63], [4.38, 8.32, 37.65], [4.79, 5.6, 36.81], [2.05, 5.12, 35.91], [2.79, 7.57, 35.97], [5.67, 7.91, 34.93], [3.69, 6.01, 34.37], [-1.79, 13.04, 34.2], [3.1, 8.57, 33.4], [-4.08, 5.93, 44.37], [-6.3, 6.71, 44.37], [1.7, 11.9, 43.71], [-0.98, 11.51, 42.77], [-0.23, 13.89, 42.78], [-5.19, 6.32, 41.92], [0.55, 12.31, 41.09], [2.84, 11.51, 41.09], [0.16, 15.1, 40.2], [2.07, 13.1, 39.38], [1.31, 10.71, 39.38], [-0.59, 12.7, 38.52], [-4.05, 5.89, 37.64], [-6.33, 6.72, 37.66], [1.71, 11.89, 36.73], [-1.02, 11.48, 35.95], [-0.22, 13.86, 35.97], [-5.24, 6.38, 35.15], [0.49, 12.19, 34.23], [2.78, 11.29, 34.09], [-5.96, 7.95, 32.39], [-2.55, 10.71, 44.37], [2.88, 3.52, 44.37], [-4.43, 8.71, 43.71], [-7.1, 8.32, 42.77], [1.3, 2.73, 42.78], [-3.66, 11.1, 41.92], [-5.57, 9.11, 41.09], [-3.28, 8.32, 41.09], [1.69, 3.93, 40.2], [-4.05, 9.91, 39.38], [-4.81, 7.52, 39.38], [0.91, 1.54, 38.53], [-2.52, 10.68, 37.68], [2.85, 3.59, 37.69], [-4.39, 8.72, 36.84], [-7.06, 8.33, 35.94], [1.29, 2.76, 36.05], [-3.67, 11.24, 35.23], [-5.45, 9.34, 34.42], [-3.36, 8.24, 34.23], [1.98, 4.24, 32.99], [2.04, 9.12, 44.37], [-0.18, 9.91, 44.37], [0.17, 7.12, 43.71], [-2.51, 6.72, 42.77], [-1.76, 9.11, 42.78], [0.93, 9.51, 41.92], [-0.98, 7.52, 41.09], [1.31, 6.72, 41.09], [-1.37, 10.31, 40.2], [0.54, 8.32, 39.38], [-0.22, 5.92, 39.38], [-2.12, 7.89, 38.52], [2.09, 9.15, 37.66], [-0.23, 9.89, 37.67], [0.14, 7.09, 36.75], [-2.53, 6.68, 35.91], [-1.75, 9.07, 35.94], [0.89, 9.51, 35.13], [-1.02, 7.49, 34.19], [1.34, 6.71, 34.23], [-1.44, 10.21, 33.42], [0.51, 4.33, 44.37], [-1.71, 5.12, 44.37], [-1.36, 2.33, 43.71], [3.61, 9.91, 42.77], [-3.29, 4.32, 42.78], [-0.6, 4.72, 41.92], [-2.51, 2.73, 41.09], [-0.22, 1.93, 41.09], [-2.9, 5.52, 40.2], [-0.99, 3.53, 39.38], [5.9, 9.12, 39.38], [3.99, 11.11, 38.5], [0.53, 4.35, 37.68], [-1.77, 5.1, 37.63], [-1.4, 2.31, 36.74], [3.67, 9.88, 35.86], [-3.3, 4.3, 35.84], [-0.53, 4.67, 35.03], [-2.4, 2.8, 34.05], [-0.16, 1.99, 34.31], [-2.82, 5.66, 33.35]], "largest_force_eV_per_A": 0.026}, "notes_on_the_results": {"warnings": ["The joined cell has rearranged, moving an atom of Zn in ZnAs₂ by 2.0 Å and an atom of Mg in MgCu₂ by 2.0 Å, and another search could end elsewhere.", "The crystals have begun to react or mix, and the values include that. These atoms have lost at least half of their shortest bonds to their own crystal, and are bonded to the other: 1 As of ZnAs₂ (from Zn to Cu)."]}, "run_times": ["structure search with the learned potential PET-MAD and D3 (249 atoms): 461 s on 16 vCPUs (Intel Xeon).", "r²SCAN+rVV10 potentials and edges of a bulk crystal in our DFT code (24 atoms): 14 s on 16 vCPUs (AMD EPYC).", "HSE06 band edges of a bulk crystal in our DFT code (24 atoms): 10 s on 60 vCPUs (AMD EPYC).", "r²SCAN+rVV10 relaxation of a slab in our DFT code, 5 runs (105 to 249 atoms): 133 to 3,746 s each on 16 vCPUs (AMD EPYC, Intel Xeon).", "r²SCAN+rVV10 single point of a slab in our DFT code, 2 runs (249 atoms): 891 to 1,434 s each on 60 vCPUs (AMD EPYC, Intel Xeon).", "r²SCAN+rVV10 single point of a slab in our DFT code, 3 runs (105 to 144 atoms): 377 to 498 s each on 16 vCPUs (Intel Xeon)."]}